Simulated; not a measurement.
{"formula": "FrK2As", "space_group": "Fm-3m", "property": "band gap", "method": {"name": "HSE06, without phonons or spin–orbit coupling, but for the values that name the coupling", "program": "dft", "known_error": "In our tests on 150 semiconductors to which it gave 1 to 4 eV, HSE06 missed the measured gap by 0.3 eV on average, and was up to about 1 eV too narrow in ionic ones."}, "notes": ["The change that spin–orbit coupling makes to the gap is from HSE06 made self-consistent with it.", "In our tests on 16 gaps under 4 eV, HSE06 with the coupling was 0.2 eV narrower than measured on average, and it can be 1 eV narrower in an ionic crystal.", "The remaining notes are on the crystal's structure and ground state.", "Nearly all the compounds of Fr from which the hull is built are copies of like elements' compounds, so a missing competing phase is likelier than usual."], "values": {"band_gap_eV": 1.29, "gap_type": "direct", "valence_top_at": "Γ", "conduction_bottom_at": "Γ", "least_direct_gap_eV": 1.29, "band_gap_with_spin_orbit_eV": 1.17, "least_direct_gap_with_spin_orbit_eV": 1.17}, "structure": {"cell": {"a": 8.287}, "sites": [["Fr", "4a", 0, 0, 0], ["K", "8c", 0.25, 0.25, 0.25], ["As", "4b", 0.5, 0.5, 0.5]], "relaxed_in": "r²SCAN+rVV10", "starting_structure": "a guess, made by putting other elements into another crystal's structure, with its cell estimated from like compounds, by learned potentials and a fit to DFT's volumes"}, "ground_state": {"method": "r²SCAN+rVV10", "program": "dft", "energy_above_hull_meV_per_atom": 6, "band_gap_eV": 1.2, "band_gap_with_spin_orbit_eV": 1.1, "magnetic_order": "none"}, "run_times": {"this_property": ["HSE06 single point with band energies, 2 runs (4 atoms): 5 s (3×3×3 k-mesh, bands at 1 k-point) and 22 s (5×5×5 k-mesh, bands at 3 k-points) on 16 vCPUs (Intel Xeon).", "HSE06+SOC single point with band energies (4 atoms, 3×3×3 k-mesh, bands at 1 k-point): 2.1 min on 16 vCPUs (Intel Xeon).", "Together these used 40 vCPU-minutes."]}}